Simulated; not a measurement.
{"formula": "NaCm2F8", "space_group": "C2/m", "property": "band gap", "method": {"name": "HSE06, without phonons or spin–orbit coupling", "program": "dft"}, "notes": ["HSE06 exaggerates a metal's splitting of the spins, and can make a half-metal of one that really has no such gap, or no moments.", "The calculation keeps the crystal's symmetry, so it could miss a gap that needs orbitals or charges to order, or atoms to pair.", "The remaining notes are on the crystal's structure and ground state.", "Nearly all the compounds of Cm from which the hull is built are copies of like elements' compounds, so a missing competing phase is likelier than usual.", "A partly filled 5f shell has several states in r²SCAN, and a calculation can end in one that is up to 0.1 eV per atom above the lowest, with another gap and another ranking of the magnetic orders.", "The ground state's moments on curium are the spins alone, without the orbital moments that spin–orbit coupling brings. The real moments on curium, and their order, may be quite different, or they may vanish.", "r²SCAN can choose the wrong magnetic order in a metal."], "caution": "Some of these results are doubtful; see the notes after them.", "structure": {"cell": {"a": 10.864, "b": 7.288, "c": 4.069, "beta": 109.58}, "sites": [["Na", "2a", 0, 0, 0], ["Cm", "4i", 0.3175, 0, 0.5793], ["F", "4i", 0.2102, 0, 0.9779], ["F", "4i", 0.4408, 0, 0.1942], ["F", "8j", 0.1303, 0.1974, 0.3965]], "relaxed_in": "r²SCAN", "starting_structure": "a guess, made by putting other elements into another crystal's structure, with its cell estimated from like compounds, by learned potentials and a fit to DFT's volumes"}, "values": {"band_gap_eV": 0.0, "gap_of_one_spin_eV": 7.6}, "ground_state": {"method": "r²SCAN", "program": "dft", "energy_above_hull_meV_per_atom": 0, "band_gap_eV": 0.0, "band_gap_with_spin_orbit_eV": 0.0, "magnetic_order": "ferromagnetic", "kind_of_order_is_decided_in_this_method": false}, "notes_on_the_results": {"notes": ["It is a half-metal in HSE06: the minority spin has a gap of 7.60 eV, with the Fermi level about 2.0 eV above the gap's lower edge.", "In r²SCAN it is a half-metal too.", "The remaining notes are on the crystal's structure and ground state.", "The magnetic order is undecided, since the lowest states are too close to rank with confidence.", "The ground state's Fermi level lies about 0.4 eV below a gap of about 3.4 eV, with 1 hole between them for every 11 atoms. r²SCAN puts the filled 5f levels of curium too high and the empty ones too low, which can close a gap, and then makes its magnetic order unreliable. Such salts are usually insulators, so the real crystal may well have a gap.", "Spin–orbit coupling takes the ground state's density of states at the Fermi level from 0.25 to 0.66 per eV per atom. So large a change may come from a sharp peak, and is then unreliable."], "on_the_method": {"known_error": "In our tests HSE06 and r²SCAN disagreed on which magnets are half-metals, as on Co₂MnSi and Co₂FeSi, and we have no test of one spin's gap against measurement."}}, "run_times": {"this_property": ["HSE06 single point with band energies, 2 runs (11 atoms, 96 k-points, bands at 10 k-points, spin-polarised): 3.1 to 5.7 min each on 16 vCPUs.", "PBEsol+U single point, 3 runs (11 atoms, 24 k-points, spin-polarised): 7 to 13 s each on 4 vCPUs (Intel Xeon), summing to 28 s.", "PBEsol+U search for the lowest filling of the orbitals (11 atoms, 24 k-points, spin-polarised, light settings): 10 s on 4 vCPUs (Intel Xeon).", "Together these used 2.4 vCPU-hours."]}}